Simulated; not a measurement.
{"property": "local vibrational modes of a defect", "host": "zinc-blende BAs", "formula": "BAs", "defect": "C on a site of As paired with an interstitial H", "symbol": "C_As–H_i", "charge": "-1", "space_group_of_the_host": "F-43m", "series": ["Local modes of an interstitial H paired with another defect, in zinc-blende BAs", "Local modes of C_As–H_i in zinc-blende BAs, by charge", "Local modes of C_As–H_i(-1) across hosts"], "method": "Every value is calculated by DFT, and not measured, in the plane-wave PAW program VASP 6.6.1, and is in the meta-GGA r²SCAN unless it's under another method's name. The cell has 64 sites, on the lattice of r²SCAN in our DFT code, with a shifted 2×2×2 k-mesh, a cutoff of 500 eV and the PAW files As_GW, B_GW, C_GW_new and H_GW. Its charge has a uniform background, and its forces no correction for that. Each run began with a rough one in PBEsol, from neutral atoms, whose mismatch in charge can set off a BRMIX warning there. The form and spin that it starts from were the lowest at this charge in HSE06, in a search of many sites, shapes and spins in our DFT code, on an earlier build, in which this charge is stable for some Fermi levels. That leaves out states whose carrier spreads into the host's bands. Such a search misses a lower form in about 4% of cases. r²SCAN relaxed that start, and moved each light atom (H#2 and C#1) by ±0.02 Å along three axes. The other force constants began as the perfect supercell's in r²SCAN, with guessed springs for new bonds. Those that a local mode needs were then calculated, by further moves along it, until at least 95% of it lay along calculated moves. That analysis is by our own code. To compare methods, r²SCAN, the screened hybrid HSE06 and the GGAs PBEsol and RPBE were each set to relax the defect in a cell of 64 sites with one k-point, and to move it there along the highest of those modes, up to three (only the highest of a degenerate set), allowing for a small change in their shape. All keep that one lattice. Each method's own would change its values. A stretch's anharmonic levels solve Schrödinger's equation on r²SCAN's curve along that mode alone. That leaves out its coupling to bends, rotation and the neighbours' own motion, which matters most for H between two atoms or in a strong hydrogen bond. There is no dispersion term, spin–orbit coupling, temperature or zero-point expansion of the lattice.", "lab_check": "For modes of H, r²SCAN passed a check against 43 measured lines, mostly stretches, in Si, Ge, III–V and II–VI compounds and oxides. Taking the anharmonic fundamental where one is given, it was 3.3% off on average and 12% at worst, and its changes between defects in one host were 15% off, with the right sign in all 61 that were over 3%. Ten of those stretches have only a harmonic value, which was 5% too high on average. With the same anharmonic shifts, HSE06 was about 4% off (mostly too high), PBEsol 6% (mostly too low) and RPBE 3%. For modes of heavier atoms, r²SCAN passed a check against 45 measured lines in semiconductors, with none in an oxide. It found no mode for one. Its harmonic values of the rest were 2.0% off on average and 9% at worst, and its changes between defects in one host were 8% off, with the right sign in 269 of the 270 that were over 3%. HSE06 was about 2% off, and PBEsol and RPBE 3 to 4% too low. Over both H and heavier atoms, 45 isotope shifts were 4.6% off. Most of the measured lines were read in abstracts, reviews and tables, and no mode in a gap of the host's bands was among them.", "known_error": "No larger cell was tried in this host. In silicon, a cell of this size with this k-mesh mostly gave wavenumbers up to 3% lower than one of 216 sites, and another structure for H beside Pt or Ag. Harder PAW files at 950 eV changed 115 defects' modes by 0.5% on average and 7% at most. Moving every atom changed three defects' by at most 0.2%. A mode near a band's edge can count as local in one cell and not in another, and one can be missed if it's weakly localised, above all in a gap, or if it lies mostly on a displaced neighbour. Under 1,000 cm⁻¹ HSE06's values, which come from its forces, are now and then rough. ", "definitions": "A local mode here lies outside the perfect crystal's phonon bands (over 1% above their top, or in a gap and 2.5% clear of them), and has at least 30% of its kinetic energy on the light atoms and their neighbours. The defect's other atoms may have modes of their own, which are given apart, and only where they were calculated and lie over 2% above the bands. The point group is that of the atoms within about 3 Å of the defect, to 0.05 Å. Modes that it makes degenerate are given as one, at their mean, since the cell's shape and its k-points can split them, and can lower the point group too. Wavenumbers are harmonic unless they're called anharmonic, and are for each element's commonest isotope. Whether a mode shows in infrared absorption or Raman scattering isn't calculated. A light atom's force constants and own wavenumbers are with every other atom held, along its three principal axes, and aren't lines of a spectrum. Its quartiles are those of the wavenumbers among which its kinetic energy along that axis is shared once all atoms move. Inside the host's bands these are rough, since they rest mostly on the perfect crystal's force constants, and are no sharp lines. A small v is a vacancy.", "notes": ["It may have further local modes, whose calculation didn't settle."], "structure_in_r²SCAN": {"shape": "One C lies 0.58 Å from a 4-fold site of As, with 3 B at 1.64 Å and 1 H at 1.65 Å. One H lies between the sites, with 1 B at 1.21 Å. Those two atoms are 1.65 Å apart.", "point_group": "C3v", "atoms_Å": {"C#1": "0.000 0.000 0.000", "H#2": "0.955 -0.955 0.955", "B#3": "1.651 -1.653 1.653", "B#4": "-0.762 -1.234 -0.760", "B#5": "-0.762 0.760 1.234", "B#6": "1.234 0.761 -0.761"}, "largest_force_left_eV/Å": 0.009}, "electrons_in_r²SCAN": {"net_spin_μB": 1, "moments_in_the_atoms'_spheres_μB": {"C#1": 0.36, "B#3": 0.1}, "least_gap_within_one_spin_at_the_k_point_eV": 1.45, "energies_of_other_net_spins_above_it_unrelaxed_with_64_sites_and_one_k_point_eV": {"3 μB": 2.19}}, "top_of_the_host's_phonon_bands_in_r²SCAN": "732 cm⁻¹, from the force constants of a perfect cell of 216 sites. Those lack the long-range field of the longest longitudinal optical waves, which may lie higher, or in a gap. Without that field a gap among the optical bands can also close, and a mode in it then isn't listed.", "local_modes": [{"r²SCAN_wavenumber_cm⁻¹": 2165, "degeneracy": 1, "lies": "196% above the host's phonon bands", "motion": "It mainly stretches B#3–H#2.", "shares_of_its_kinetic_energy": {"H#2": 0.91, "B#3": 0.09}, "moves_for_a_longest_of_1": {"H#2": "-0.58 0.58 -0.58", "B#3": "0.05 -0.05 0.05"}, "changes_of_bonds_with_those_moves": {"H#2–B#3": 1.09, "C#1–H#2": -0.98}, "direction_of_H#2's_move": "0° from a ⟨111⟩ direction", "isotopes_in_r²SCAN": [{"change": "D in place of H at H#2", "wavenumber_cm⁻¹": 1604, "shift_cm⁻¹": -561.3, "ratio_of_H's_to_D's": 1.35}, {"change": "¹⁰B in place of ¹¹B at B#3", "wavenumber_cm⁻¹": 2174, "shift_cm⁻¹": 9.2}], "anharmonic_in_r²SCAN": {"fundamental_cm⁻¹": "not given, as the stretch pulls on the neighbours too hard for one coordinate to describe it, which makes its harmonic value rough too", "change_in_B#3–H#2_in_Å_and_energy_in_eV": ["-0.330 1.950", "-0.165 0.328", "0.000 0.000", "0.165 0.135", "0.330 0.295", "0.494 0.346", "0.659 0.516", "0.824 1.404"]}, "by_method_with_64_sites_and_one_k_point_cm⁻¹": {"r²SCAN": 2138, "HSE06": 2168, "PBEsol": 1586, "RPBE": 1924}, "methods'_range_as_%_of_their_mean": 29.8}, {"r²SCAN_wavenumber_cm⁻¹": 904, "degeneracy": 2, "split_in_this_cell_into_cm⁻¹": [904, 903], "lies": "24% above the host's phonon bands", "motion": "H#2 moves across its bond to B#3: a bend, or wag.", "shares_of_its_kinetic_energy": {"H#2": 0.83, "B#3": 0.15}, "isotopes_in_r²SCAN": [{"change": "D in place of H at H#2", "no_value": "It then mixes with other modes, or no longer counts as local."}], "by_method_with_64_sites_and_one_k_point_cm⁻¹": {"r²SCAN": 915, "HSE06": 910, "PBEsol": 894, "RPBE": 882}, "methods'_range_as_%_of_their_mean": 3.7}, {"r²SCAN_wavenumber_cm⁻¹": 870, "degeneracy": 2, "split_in_this_cell_into_cm⁻¹": [870, 870], "lies": "19% above the host's phonon bands", "shares_of_its_kinetic_energy": {"C#1": 0.61, "B#4": 0.13, "B#5": 0.13, "B#6": 0.13}, "isotopes_in_r²SCAN": [{"change": "¹³C in place of ¹²C at C#1", "wavenumber_cm⁻¹": 850, "shift_cm⁻¹": -20.4}], "by_method_with_64_sites_and_one_k_point_cm⁻¹": {"r²SCAN": 886, "HSE06": 902, "PBEsol": 880, "RPBE": 892}, "methods'_range_as_%_of_their_mean": 2.5}, {"r²SCAN_wavenumber_cm⁻¹": 597, "degeneracy": 2, "split_in_this_cell_into_cm⁻¹": [598, 596], "lies": "in the gap between the host's phonon bands, from 324 to 615 cm⁻¹", "motion": "It's mostly a motion of other atoms, with under a tenth of its kinetic energy on H#2 and C#1.", "shares_of_its_kinetic_energy": {"B#5": 0.16, "B#6": 0.15, "B#4": 0.15}}, {"r²SCAN_wavenumber_cm⁻¹": 545, "degeneracy": 1, "lies": "in the gap between the host's phonon bands, from 324 to 615 cm⁻¹", "shares_of_its_kinetic_energy": {"B#3": 0.69, "C#1": 0.08, "H#2": 0.08}, "moves_for_a_longest_of_1": {"C#1": "-0.18 0.17 -0.17", "H#2": "0.57 -0.58 0.58", "B#3": "0.52 -0.53 0.53"}, "changes_of_bonds_with_those_moves": {"C#1–H#2": 1.3}, "isotopes_in_r²SCAN": [{"change": "D in place of H at H#2", "wavenumber_cm⁻¹": 524, "shift_cm⁻¹": -20.7, "ratio_of_H's_to_D's": 1.04}, {"change": "¹³C in place of ¹²C at C#1", "wavenumber_cm⁻¹": 543, "shift_cm⁻¹": -1.7}, {"change": "¹⁰B in place of ¹¹B at B#3", "wavenumber_cm⁻¹": 562, "shift_cm⁻¹": 17.6}]}, {"r²SCAN_wavenumber_cm⁻¹": 414, "degeneracy": 1, "lies": "in the gap between the host's phonon bands, from 324 to 615 cm⁻¹", "shares_of_its_kinetic_energy": {"C#1": 0.7, "B#3": 0.06, "B#4": 0.03, "B#5": 0.03, "B#6": 0.03}, "moves_for_a_longest_of_1": {"C#1": "-0.58 0.57 -0.58", "H#2": "-0.05 0.06 -0.06", "B#3": "-0.17 0.17 -0.17", "B#4": "-0.15 0.09 -0.14", "B#5": "-0.15 0.13 -0.10", "B#6": "-0.10 0.14 -0.14"}, "changes_of_bonds_with_those_moves": {"H#2–B#3": -0.2, "C#1–H#2": 0.9}, "direction_of_C#1's_move": "1° from a ⟨111⟩ direction", "isotopes_in_r²SCAN": [{"change": "¹³C in place of ¹²C at C#1", "wavenumber_cm⁻¹": 402, "shift_cm⁻¹": -11.7}]}, {"r²SCAN_wavenumber_cm⁻¹": 405, "degeneracy": 2, "split_in_this_cell_into_cm⁻¹": [405, 404], "lies": "in the gap between the host's phonon bands, from 324 to 615 cm⁻¹", "shares_of_its_kinetic_energy": {"C#1": 0.31, "B#6": 0.18, "B#5": 0.18, "B#4": 0.18}, "isotopes_in_r²SCAN": [{"change": "¹³C in place of ¹²C at C#1", "wavenumber_cm⁻¹": 399, "shift_cm⁻¹": -5.1}]}], "light_atoms_in_r²SCAN": [{"atom": "H#2", "neighbours_Å": {"B#3": 1.208}, "principal_axes": [{"axis": "-0.58 0.58 -0.58", "force_constant_eV/Å²": 15.9, "own_wavenumber_cm⁻¹": 2070, "quartiles_cm⁻¹": [2160, 2160, 2160]}, {"axis": "0.75 0.65 -0.10", "force_constant_eV/Å²": 2.76, "own_wavenumber_cm⁻¹": 863, "quartiles_cm⁻¹": [900, 900, 900]}, {"axis": "-0.32 0.49 0.81", "force_constant_eV/Å²": 2.76, "own_wavenumber_cm⁻¹": 863, "quartiles_cm⁻¹": [900, 900, 900]}], "harmonic_zero_point_energy_saved_by_D_meV": 67}, {"atom": "C#1", "neighbours_Å": {"B#6": 1.638, "B#4": 1.638, "B#5": 1.638, "H#2": 1.654}, "principal_axes": [{"axis": "0.82 0.38 -0.43", "force_constant_eV/Å²": 23.2, "own_wavenumber_cm⁻¹": 725, "quartiles_cm⁻¹": [400, 870, 870]}, {"axis": "-0.03 -0.72 -0.69", "force_constant_eV/Å²": 23.2, "own_wavenumber_cm⁻¹": 725, "quartiles_cm⁻¹": [400, 870, 870]}, {"axis": "0.58 -0.58 0.58", "force_constant_eV/Å²": 10.0, "own_wavenumber_cm⁻¹": 477, "quartiles_cm⁻¹": [410, 410, 410]}]}], "bonds_by_method_with_64_sites_and_one_k_point_Å": {"H#2–B#3": {"r²SCAN": 1.21, "HSE06": 1.21, "PBEsol": 1.276, "RPBE": 1.232}, "mean from C#1 to B#6, B#4 and B#5": {"r²SCAN": 1.639, "HSE06": 1.641, "PBEsol": 1.642, "RPBE": 1.639}}, "host_crystal": {"primitive_cell_Å": ["2.3922 -2.3922 0.0000", "-2.3922 0.0000 -2.3922", "2.3922 2.3922 0.0000"], "supercell_matrices": {"64 sites": [[-2, 0, 2], [-2, 0, -2], [-2, -4, -2]]}}, "run_times": ["r²SCAN relaxation, force constants and local modes, in VASP, in the small cell, on a 2×2×2 k-mesh (65 atoms): 6,225 s on 32 vCPUs (Intel Xeon).", "r²SCAN relaxation and displacements, in VASP, in the small cell (65 atoms): 534 s on 16 vCPUs (AMD EPYC).", "HSE06 relaxation and displacements, in VASP, in the small cell (65 atoms): 715 s on 32 vCPUs (AMD EPYC).", "PBEsol relaxation and displacements, in VASP, in the small cell (65 atoms): 278 s on 16 vCPUs (AMD EPYC).", "RPBE relaxation and displacements, in VASP, in the small cell (65 atoms): 258 s on 16 vCPUs (AMD EPYC).", "r²SCAN single point at another spin, in VASP, in the small cell (65 atoms): 74 s on 16 vCPUs (Intel Xeon)."]}